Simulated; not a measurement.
{"material": "amorphous Si₃₇Al₃₆Sc₂₇ oxynitride with 25% N", "family": "silicate, aluminate and oxynitride glasses", "design": {"Al": 36, "Mg": 0, "Sr": 0, "La": 0, "Y": 0, "Sc": 27, "Ta": 0, "Ti": 0, "nitrogen": 25}, "nominal_atomic_percent": {"Si": 14.81, "Al": 14.41, "Sc": 10.81, "O": 44.97, "N": 14.99}, "method": "One small cell of this glass, which a learned potential quenched from the melt. r²SCAN in the DFT code relaxed the atoms without spin, in a cell whose volume the potential had set, and HSE06 was run on the result. A gap lies between a cell's highest filled and lowest empty levels at Γ, so tail and defect states count. The formation energy is from the elements' crystals and O₂ and N₂ molecules, with no correction. The quench is many orders of magnitude faster than any real melt's, and the glass has no hydrogen or pores, so a deposited film may be denser or lighter. This composition may crystallise, unmix or lose nitrogen when it is really melted.", "check_against_measurements": "None of these values has been checked against measurements.", "atoms_in_the_cell": {"Al": 12, "N": 12, "O": 36, "Sc": 8, "Si": 12}, "shows_crystalline_order": false, "formation_energy_ev_per_atom": -2.673, "r2scan_gap_ev": 3.802, "hse06_gap_ev": 4.799, "relaxation": {"converged": true, "steps": 16, "energy_change_ev": -0.218, "largest_force_left_ev_per_angstrom": 0.027}, "structure_from_the_learned_potential": {"cubic_cell_side_angstrom": 9.882, "positions_angstrom": {"Al": [[6.183, 1.201, 4.977], [9.302, 6.481, 2.349], [7.927, 0.817, 7.673], [7.003, 6.402, 0.416], [9.614, 5.474, 9.29], [9.095, 3.172, 4.569], [1.149, 8.705, 4.22], [1.866, 4.571, 1.362], [5.551, 6.475, 7.481], [6.062, 8.941, 2.492], [3.863, 4.313, 8.546], [3.511, 2.174, 5.979]], "N": [[2.151, 9.777, 3.001], [7.796, 4.927, 9.584], [4.543, 0.181, 5.207], [9.172, 2.316, 2.995], [0.012, 7.318, 3.873], [0.257, 5.285, 1.22], [4.285, 8.464, 2.561], [6.887, 0.408, 3.454], [7.785, 2.525, 8.318], [9.815, 1.013, 7.873], [6.338, 4.777, 7.136], [5.929, 7.269, 9.146]], "O": [[6.094, 9.559, 0.793], [3.629, 0.754, 0.812], [7.431, 3.078, 5.066], [2.95, 7.861, 0.39], [3.879, 5.881, 7.725], [2.272, 0.997, 6.294], [5.878, 5.926, 1.803], [0.041, 2.548, 0.309], [6.763, 7.561, 3.559], [8.5, 6.962, 6.051], [3.066, 5.146, 2.69], [5.333, 3.496, 9.267], [2.986, 4.932, 0.078], [7.117, 2.235, 1.435], [4.628, 2.874, 2.7], [5.829, 5.111, 4.471], [1.323, 9.62, 0.602], [8.917, 0.151, 1.626], [1.241, 6.235, 6.38], [2.847, 3.369, 4.748], [7.771, 9.294, 8.742], [8.321, 7.384, 1.132], [8.024, 5.281, 2.933], [5.421, 9.845, 8.007], [7.326, 0.399, 6.097], [5.234, 2.643, 5.715], [3.273, 8.621, 7.382], [3.054, 3.315, 7.35], [9.789, 4.767, 4.917], [5.641, 7.81, 6.331], [0.263, 4.068, 8.151], [2.681, 8.102, 4.84], [2.048, 3.011, 2.191], [0.11, 9.645, 5.365], [0.305, 2.47, 5.738], [0.343, 7.09, 8.905]], "Sc": [[9.463, 8.818, 0.01], [3.959, 6.568, 1.457], [7.939, 8.575, 5.072], [8.58, 3.733, 1.472], [5.156, 1.962, 0.977], [2.309, 7.188, 8.139], [0.856, 1.317, 1.87], [1.451, 4.187, 6.345]], "Si": [[6.842, 3.906, 8.548], [7.975, 1.211, 2.43], [6.58, 5.952, 3.304], [9.827, 6.368, 5.34], [9.5, 2.557, 8.615], [3.269, 3.554, 3.189], [4.642, 9.077, 6.691], [6.219, 4.002, 5.643], [2.846, 9.293, 1.324], [6.2, 8.935, 9.165], [0.684, 0.979, 6.349], [3.559, 9.162, 3.981]]}}, "structure_relaxed_by_dft": {"cubic_cell_side_angstrom": 9.882, "positions_angstrom": {"Al": [[6.179, 1.181, 5.018], [9.323, 6.452, 2.353], [7.882, 0.823, 7.688], [6.988, 6.401, 0.416], [9.606, 5.475, 9.286], [9.112, 3.238, 4.536], [1.138, 8.767, 4.135], [1.859, 4.548, 1.296], [5.544, 6.483, 7.47], [6.162, 8.901, 2.588], [3.836, 4.276, 8.501], [3.539, 2.073, 5.925]], "N": [[2.205, 9.75, 2.892], [7.782, 4.919, 9.59], [4.49, 0.252, 5.303], [9.156, 2.343, 2.976], [0.065, 7.325, 3.848], [0.233, 5.244, 1.218], [4.492, 8.318, 2.91], [6.914, 0.42, 3.504], [7.74, 2.533, 8.301], [9.765, 1.029, 7.822], [6.35, 4.801, 7.13], [5.932, 7.262, 9.128]], "O": [[6.083, 9.474, 0.873], [3.664, 0.715, 0.759], [7.479, 3.123, 5.087], [2.922, 7.878, 0.578], [3.894, 5.858, 7.7], [2.219, 0.988, 6.26], [5.899, 5.989, 1.851], [9.848, 2.557, 0.275], [6.987, 7.538, 3.595], [8.623, 7.007, 6.078], [3.035, 5.105, 2.653], [5.315, 3.519, 9.266], [2.811, 4.865, 9.788], [7.113, 2.193, 1.406], [4.617, 2.855, 2.635], [5.866, 5.145, 4.482], [1.244, 9.738, 0.445], [8.911, 0.143, 1.656], [1.302, 6.189, 6.388], [2.853, 3.268, 4.684], [7.74, 9.322, 8.792], [8.337, 7.359, 1.122], [8.054, 5.238, 2.939], [5.382, 9.846, 8.077], [7.313, 0.367, 6.124], [5.26, 2.664, 5.675], [3.247, 8.597, 7.494], [3.101, 3.257, 7.28], [9.863, 4.798, 4.88], [5.575, 7.839, 6.345], [0.235, 4.069, 8.112], [2.598, 8.218, 4.902], [2.044, 2.975, 2.122], [0.072, 9.705, 5.271], [0.291, 2.501, 5.708], [0.348, 7.095, 8.913]], "Sc": [[9.417, 8.793, 9.859], [3.974, 6.73, 1.783], [8.043, 8.598, 5.091], [8.558, 3.732, 1.454], [5.162, 1.94, 0.945], [2.339, 7.098, 8.191], [0.784, 1.365, 1.814], [1.486, 4.146, 6.321]], "Si": [[6.822, 3.924, 8.544], [7.964, 1.22, 2.449], [6.648, 5.961, 3.328], [0.036, 6.385, 5.322], [9.454, 2.57, 8.568], [3.246, 3.507, 3.135], [4.593, 9.09, 6.759], [6.248, 4.014, 5.645], [2.679, 9.397, 1.186], [6.174, 8.921, 9.215], [0.646, 1.004, 6.308], [3.571, 9.165, 4.037]]}}, "run_times": ["a learned potential's quench at 7 K/ps in LAMMPS, 4 melts to a run, 4 runs (397 to 402 atoms): 4,383 to 4,477 s each on 4 vCPUs (AMD EPYC).", "a learned potential's quench of 6 small cells in LAMMPS (80 atoms): 299 s on 4 vCPUs (AMD EPYC).", "r²SCAN relaxation, 6 runs (80 atoms): 32 to 200 s each on 16 vCPUs (AMD EPYC).", "r²SCAN single point, 6 runs (80 atoms): 7 to 13 s each on 16 vCPUs (AMD EPYC).", "HSE06 single point, 6 runs (80 atoms): 13 to 39 s each on 16 vCPUs (AMD EPYC)."]}